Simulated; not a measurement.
{"reaction": "WCl5I + HI → WCl4I2 + HCl", "what": "Protolysis in the gas: the I of HI takes the place of Cl on W, and that leaves with its H.", "about": "One reaction of two uncharged molecules in the gas. The first is a precursor for atomic layer or chemical vapour deposition, a fragment of one or the product of its earlier exchanges, and the other a co-reactant, etchant, by-product or radical that it may meet. Such reactions run where doses overlap, and are only analogues of those on a surface. The reaction was listed by rule, so the same pair may react faster in another way, and its molecules may never have been made. Each is taken as a monomer, though some, such as BH3 and many of Al's, dimerise. Formulas show which atoms are joined, and no multiple bonds.", "method": {"program": "PySCF 2.15.1, in Gaussian basis sets with density fitting. Elements beyond Kr have scalar-relativistic core potentials, and lighter ones no relativity.", "search": "The learned potential OrbMol-v2 searched each molecule's shapes, conformers and spins. It sought the path from random guesses with the bonds half made, and by drawing the free molecules together, and followed each saddle down on both sides. Isomers of one complex are taken to interconvert freely.", "structures": "The lowest few forms of each molecule and the lowest path's saddles were relaxed in ωB97X-D3(BJ), in def2-TZVP with def2-SVP on C and H. So were that path's intermediates, and the reactants' complex and the deepest one where the potential binds them by over 34 kJ/mol, in one whole spin. That functional also gave the harmonic vibrations (by finite differences), the dipoles, the Mayer bond orders and the Hirshfeld charges, whose free atoms are spherical, spin-restricted Hartree–Fock ones.", "energies": "Single points on those structures in def2-TZVPD, with no counterpoise correction. ωB97M-V is the main method, and each molecule has the spin that is lowest in it. Open shells are unrestricted, and so is a singlet saddle, pair's complex or molecule with a partly filled d shell, where ωB97X-D3(BJ) finds that lower. Those states were tested for stability only in that functional, from which the others start. The d⁰ molecules of Cr, Ru and Os were tested too, unless a doubt says otherwise, but are taken as open shells only where all four functionals prefer that by 8 kJ/mol or more, since exact exchange favours it. Other singlet molecules are restricted and untested. r²SCAN has no exact exchange, and usually puts barriers too low. Spin–orbit coupling is left out, but for the levels of free O, OH and halogen atoms, which are from separate first-order PBE0 runs in our DFT code.", "CCSD(T)": "On restricted Hartree–Fock orbitals with a frozen core, in def2-TZVPP, plus MP2's change on going to def2-QZVPP. It isn't extrapolated to a complete basis. Transition metals' outer s and p shells, and the d shells of Ga to Br and In to I, are correlated in these valence bases with no counterpoise correction, which overbinds their saddles and complexes (by up to 26 kJ/mol, or 39%, in a few tests in MP2).", "thermal_terms": "Ideal gases at 1 bar, of rigid rotors with unscaled harmonic vibrations, each in one conformer. The entropy of modes under about 100 cm⁻¹ is damped by Grimme's formula. All the methods share these terms.", "rates": "Transition-state theory from the free reactants over each saddle, with Eckart's tunnelling. That is in series with their meeting, as hard spheres 5 Å across, and with the products' parting, by detailed balance with such a meeting (or for a single product, with its falling apart at kT/h). They're forward rates, in the limit of high pressure, with any complex in a steady state. An error of 10 kJ/mol changes one eightfold at 300 °C. The shared entropies' error can be tenfold too, and isn't in the spread."}, "known_errors": ["Against measurements on small molecules, ωB97M-V missed three of our five marks. Its reaction enthalpies are off by 7 kJ/mol on average (8%) in 27 cases with no transition metal, which passed, and by 20 (24%) in 14 with one, which missed. Its 16 rates of abstraction are off threefold on average, which passed. Its 12 other rates are off twentyfold, and their changes between like cases by 106%, which missed. The worst are its only two of transition metals: Ti(NMe2)4 with NH3 is ten million times too slow, for no known reason, and Fe(CO)4 with H2, which changes spin, 20,000 times too fast. Its 20 activation energies are off by 7 kJ/mol (42%), which missed. In that order CCSD(T), which lacks that Ti case, is off by 6%, 16%, elevenfold, eightfold and 21%. Four more cases have no calculated rate. Nearly all the rates are of silanes and germanes, and none is of Mo, W, Ru, Rh or Ir, nor of an exchange between centres, a silylation, an addition to an oxo or a transfer of O.", "In 47 random cases with a rate, most of them small, a separate search from other random starts gave one over ten times higher in 1 (2%), by 300,000 times, and over ten times lower in 2.", "DFT refines only the potential's lowest saddle for a stage, unless that fails. "], "molecules": {"WCl5I": {"spin": "singlet", "reacting_bonds": ["W–Cl 2.29 Å, order 1.14"], "charges_e": ["W +0.53"], "dipole_D": 0.83, "symmetry_number": 4}, "HI": {"spin": "singlet", "reacting_bonds": ["H–I 1.61 Å, order 0.99"], "dipole_D": 0.51, "symmetry_number": 1}, "WCl4I2": {"spin": "singlet", "reacting_bonds": ["W–I 2.63 Å, order 1.20"], "charges_e": ["W +0.48"], "dipole_D": 0.0, "symmetry_number": 8}, "HCl": {"spin": "singlet", "reacting_bonds": ["H–Cl 1.28 Å, order 0.99"], "dipole_D": 1.26, "symmetry_number": 1}}, "reaction_enthalpy_at_298_K_kJ_mol": {"ωB97M-V": 11.9, "PW6B95-D3(BJ)": 0.7, "PBE0-D3(BJ)": 1.6, "r²SCAN-D4": 8.9, "CCSD(T)": -1.2, "range": "13.1 kJ/mol, of values near zero", "signs": "too near zero to tell"}, "of_which_zero_point_kJ_mol": 1.5, "reaction_entropy_at_298_K_J_mol_K": -5.3, "ωB97M-V_reaction_free_energy_at_1_bar_kJ_mol": {"100 °C": 14.1, "200 °C": 14.9, "300 °C": 15.8, "400 °C": 16.6}, "paths": [{"whole_spin": "singlet", "tries": 192, "path": "The lowest found. A lower one may exist.", "stages": [{"saddle_between": "the reactants' complex and the products' complex, by descents in DFT", "imaginary_mode_cm-1": "701i", "enthalpy_over_the_free_reactants_at_298_K_kJ_mol": {"ωB97M-V": 110.5, "PW6B95-D3(BJ)": 107.4, "PBE0-D3(BJ)": 105.6, "r²SCAN-D4": 121.6, "CCSD(T)": 103.7, "range": "17.9 kJ/mol, 16% of their mean size", "signs": "agree"}, "of_which_zero_point_kJ_mol": 0.5, "entropy_at_298_K_J_mol_K": -148.7, "parting": ["W–Cl 2.57 Å, order 0.68", "H–I 1.72 Å, order 0.69"], "forming": ["W–I 2.90 Å, order 0.65", "H–Cl 1.74 Å, order 0.26"], "charge_on_the_first_reactants_atoms_e": -0.16, "structure_Å": "W 0.00 0.00 0.00; Cl 0.28 -0.97 2.09; Cl 1.69 -1.15 -0.94; Cl -1.19 -2.27 -0.01; Cl 0.38 1.84 -1.47; Cl -2.04 0.80 0.49; I 1.48 1.75 1.38; I -1.25 -0.50 -2.57; H -1.62 -1.91 -1.66"}]}], "rates": {"°C": [100, 200, 300, 400], "log10_rate_constant_cm3_per_molecule_and_s": {"ωB97M-V": [-29.5, -26.1, -23.8, -22.2], "PW6B95-D3(BJ)": [-29.1, -25.7, -23.5, -21.9], "PBE0-D3(BJ)": [-28.8, -25.5, -23.4, -21.8], "r²SCAN-D4": [-31.1, -27.3, -24.8, -23.0], "CCSD(T)": [-28.6, -25.3, -23.2, -21.7], "range": [2.5, 2.0, 1.6, 1.3]}, "ωB97M-V_log10_chance_per_collision": [-19.8, -16.5, -14.2, -12.7], "ωB97M-V_limited_at_300_°C_by": "a saddle", "ωB97M-V_tunnelling_factor_at_the_highest_saddle": [1.4, 1.2, 1.1, 1.1]}, "run_times": ["search over shapes, conformers and spins, with the learned potential OrbMol-v2, 4 runs (2 to 7 atoms): 7 to 29 s each on 4 vCPUs (AMD EPYC, Intel Xeon).", "ωB97X-D3(BJ) relaxations and vibrations, and single points in four functionals, in PySCF, 2 runs (7 atoms): 833 to 1,878 s each on 8 vCPUs (AMD EPYC).", "ωB97X-D3(BJ) relaxations and vibrations, and single points in four functionals, in PySCF, 2 runs (2 atoms): 8 to 11 s each on 4 vCPUs (AMD EPYC).", "search for a reaction's path, with the learned potential OrbMol-v2, 2 runs (9 atoms): 166 to 371 s each on 16 vCPUs (AMD EPYC).", "ωB97X-D3(BJ) saddle search and vibrations, and single points in four functionals, in PySCF (9 atoms): 4,769 s on 16 vCPUs (AMD EPYC).", "CCSD(T) in a triple-zeta basis, and MP2 in that and a quadruple-zeta one, in PySCF (9 atoms): 6,348 s on 32 vCPUs (Intel Xeon).", "CCSD(T) in a triple-zeta basis, and MP2 in that and a quadruple-zeta one, in PySCF, 2 runs (7 atoms): 1,834 to 3,622 s each on 16 vCPUs (AMD EPYC, Intel Xeon).", "CCSD(T) in a triple-zeta basis, and MP2 in that and a quadruple-zeta one, in PySCF, 2 runs (2 atoms): 4 to 5 s each on 4 vCPUs (AMD EPYC)."]}